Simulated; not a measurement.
{"material": "Pm-3m FeNi₃(111) on Cmc2₁ Si₂N₂O(010)", "family": "metals on semiconductors and insulators", "design": {"substrate": "Si2N2O", "film": "FeNi3", "fit": 1}, "method": "One abrupt interface between two stoichiometric slabs in vacuum, at 0 K, with the film strained to the substrate. Indices are on the axes of each space group's standard setting. Each crystal was relaxed beforehand in r²SCAN+rVV10 in VASP. The learned potential PET-MAD ranked its faces and endings, and with D3 chose the arrangement, and but for magnetic metals and some other magnets set the film's thinning and inner displacements and each slab's far face, which DFT holds as they are. r²SCAN+rVV10 in our DFT code (PAW, 480 eV, dipole correction) relaxed up to 6 Å on each side of the interface, and the same atoms of each slab alone, for up to three pairs of endings. The values are those of the pair with the highest work of separation less the cost of its two cuts, which is the potential's less what the bare slabs gain in DFT. Band edges are those of the unstrained bulk crystals in HSE06, plus any spin–orbit shift from r²SCAN in VASP, lined up by the atoms' potentials in each slab's middle, and followed to the interface along any field there.", "check_against_measurements": {"summary": "The barriers were compared with published measurements on 249 pairs, whatever face was measured and with a pair's two barriers related by its measured gap, and were 0.45 eV off for electrons and 0.53 for holes (root mean square), with the largest misses on wide gaps. Their differences between two substrates under one metal beat predicting none, though for electrons only narrowly without the gaps of over 5 eV, but those between two metals on one substrate didn't: they were 0.44 eV off against 0.38, though 70% of those measured at 0.2 eV or more had the right sign. The works were compared with those of 62 pairs, mostly from liquid drops on ceramics or glass and then raised by 28% (the median by which the solid metals' calculated surface energies exceed their liquids' measured surface tensions), and were 0.76 J/m² too high on average, most of all on nitrides, SiC and diamond, and their differences were worse than predicting none (1.04 against 0.54 J/m²). The dipole is unchecked. Where two metals' barriers were calculated to differ by 0.65 eV or more, the measured difference was typically a third of that, so a ranking of metals is the calculation's, and may not hold in real contacts. The 25 electron barriers that were calculated at 0.6 eV or less, with 1.5 eV or more for holes, were 0.5 eV too low on average. About a fifth of the library was added after this comparison: most of its magnets, ordered alloys and semimetals, every crystal of over 24 atoms, and those with Pr, Nd or a noble gas. Eleven electron barriers with those metals, seven of them Cr's, were then 0.77 eV off, or 0.43 without Cr on BN, which was 2.2 eV too low. Three more were stopped unfinished.", "properties": {"electron barrier": {"bar": "missed, with an error in a change of substrate of 0.63 eV, against a bar of 0.40 and 1.31 for predicting no change", "least_change_taken_as_resolved": "0.65 eV"}, "hole barrier": {"bar": "missed, with an error in a change of substrate of 0.80 eV, against a bar of 0.40 and 1.71 for predicting no change", "least_change_taken_as_resolved": "0.8 eV"}}, "failed": {"a barrier's change between two metals on one substrate": "an error of 0.44 eV, against a bar of 0.40 and 0.38 for predicting no change", "work of separation": "an error in a change of 1.04 J/m², against a bar of 0.45 and 0.54 for predicting no change"}}, "known_limit": "Against measurements of liquid metals on crystals with a gap, this method's works of separation did worse than predicting no change. They are those of ideal, clean faces, and can be many times the measured ones, above all on diamond, SiC and nitrides.", "warnings": ["Nothing tests how far the two crystals would react in time, or whether this interface could be grown. Other faces, endings or oxygen contents can give very different values."], "substrate": {"formula": "Si2N2O", "space_group": "Cmc2_1", "lattice_lengths_A": [8.874, 5.489, 4.849], "face": "(010)", "cells_in_the_ending": 1, "outer_planes_before_relaxing": "Si₂N₂, O at 0.5 Å, O at 0.9 Å, Si₂N₂ at 1.3 Å", "on_the_relaxed_bare_face": "each element's outermost atom lies at a depth of 0.0 Å for N, 0.0 Å for O and 0.4 Å for Si", "hse06_gap_eV": 6.65, "r2scan_rvv10_gap_without_spin_orbit_coupling_eV": 5.54, "spin_orbit_coupling_included": false, "bare_ionisation_energy_eV": 7.91, "bare_electron_affinity_eV": 1.26}, "film": {"formula": "FeNi3", "space_group": "Pm-3m", "lattice_lengths_A": [3.505, 3.505, 3.505], "face": "(111)", "cells_in_the_ending": 1, "outer_planes_before_relaxing": "FeNi₃, FeNi₃ at 2.0 Å", "on_the_relaxed_bare_face": "each element's outermost atom lies at a depth of 0.0 Å for Fe and 0.0 Å for Ni", "note": "The lattice lengths are the unstrained crystal's, and the bare levels the strained film's.", "bare_work_function_eV": 5.1}, "fit": "2 cells of FeNi₃(111) on 1 of Si₂N₂O(010), with [10-1] along [001], in 43.0 Å² and 118 atoms; the film is strained by +3.4% and −2.2% in the plane and −0.7% along its normal", "values": {"electron_barrier_eV": 4.02, "hole_barrier_eV": 2.63, "work_of_separation_J_per_m2": 2.36, "shortest_distance_across_A": 2.03, "interface_dipole_eV": -0.19}, "standard_errors": {}, "definitions": {"electron_barrier_eV": "The substrate's conduction edge less the Fermi level.", "hole_barrier_eV": "The Fermi level less the substrate's valence edge.", "work_of_separation_J_per_m2": "The energy to part the interface into two relaxed slabs, with the film still strained.", "shortest_distance_across_A": "The shortest distance between an atom of the substrate and one of the film.", "interface_dipole_eV": "How far joining raises the film's levels against the substrate's, from where a common vacuum level puts them."}, "search": ["the learned potential PET-MAD, with D3's dispersion, relaxed 32 placings of 2 pairs of endings, and has a work of separation of 2.61 J/m² for this one", "Si₂N₂O ends, before relaxing and in one cell of its face, in Si₂N₂, O at 0.5 Å, O at 0.9 Å, Si₂N₂ at 1.3 Å", "FeNi₃ ends, before relaxing and in one cell of its face, in FeNi₃, FeNi₃ at 2.0 Å", "the potential has no spin, and was given Cr in place of Fe", "in the search, ferromagnetic FeNi₃ kept its bulk's structure throughout"], "other_endings": ["in the same DFT with Si₂N₂O ending in O, Si₂N₂ at 0.4 Å, Si₂N₂ at 1.9 Å, O at 2.3 Å, which ranks 0.46 J/m² behind: electron barrier 4.51 eV, hole barrier 2.14 eV, dipole −0.18 eV and work of separation 2.10 J/m², with a bare ionisation energy of 7.41 eV for Si₂N₂O and Fe–N nearest across (its joined cell's furthest atom, of O, moved 0.31 Å)"], "bonding": "shortest distance across 2.03 Å (Fe–N, the film's atom first); contacts within 1.17 times their covalent radii and 0.7 Å of both atoms' shortest: Fe–N 4.6 per nm² at 2.03–2.14 Å, Ni–N 9.3 per nm² at 2.05–2.25 Å, Ni–Si 7.0 per nm² at 2.18–2.67 Å, Fe–Si 2.3 per nm² at 2.63 Å", "structure": {"cell_A": [[4.849, 0.0, 0.0], [0.0, 8.874, 0.0], [0.0, 0.0, 43.2]], "symbols": "N N Si Si O O Si Si N N N N Si Si O O Si Si N N N N Si Si O O Si Si N N N N Si Si O O Si Si N N N N Si Si O O Si Si N N N N Si Si O O Si Si N N N N Si Si O O Si Si N N Fe Ni Ni Ni Fe Ni Ni Ni Fe Ni Ni Ni Fe Ni Ni Ni Fe Ni Ni Ni Fe Ni Ni Ni Fe Ni Ni Ni Fe Ni Ni Ni Fe Ni Ni Ni Fe Ni Ni Ni Fe Ni Ni Ni Fe Ni Ni Ni", "substrate_atoms": 70, "positions_from_the_learned_potential_A": [[3.15, 6.3, 6.83], [3.15, 2.57, 6.83], [4.65, 5.89, 7.19], [4.65, 2.98, 7.19], [0.42, 4.44, 6.82], [2.53, 0.0, 7.72], [2.44, 7.27, 7.99], [2.44, 1.61, 8.0], [0.77, 6.82, 8.21], [0.77, 2.06, 8.21], [3.17, 1.9, 9.58], [3.17, 6.98, 9.58], [4.85, 1.57, 9.71], [4.85, 7.3, 9.71], [0.31, 8.87, 9.95], [2.67, 4.44, 10.45], [2.43, 2.86, 10.79], [2.43, 6.02, 10.79], [0.75, 2.5, 10.95], [0.75, 6.38, 10.95], [3.17, 6.37, 12.31], [3.17, 2.51, 12.31], [4.85, 6.0, 12.46], [4.85, 2.87, 12.46], [0.25, 4.44, 12.8], [2.68, 0.0, 13.2], [2.42, 7.31, 13.54], [2.42, 1.57, 13.54], [0.75, 6.94, 13.69], [0.75, 1.93, 13.69], [3.17, 1.93, 15.06], [3.17, 6.94, 15.06], [4.85, 1.57, 15.2], [4.85, 7.31, 15.2], [0.25, 0.0, 15.54], [2.68, 4.44, 15.95], [2.42, 2.87, 16.29], [2.42, 6.0, 16.29], [0.75, 2.51, 16.43], [0.75, 6.37, 16.43], [3.17, 6.37, 17.8], [3.17, 2.51, 17.8], [4.85, 6.0, 17.95], [4.85, 2.87, 17.95], [0.25, 4.44, 18.29], [2.68, 0.0, 18.69], [2.42, 7.31, 19.03], [2.42, 1.57, 19.03], [0.75, 6.94, 19.18], [0.75, 1.93, 19.18], [3.19, 1.94, 20.53], [3.16, 6.93, 20.54], [0.01, 1.57, 20.7], [4.83, 7.31, 20.68], [0.23, 8.87, 21.0], [2.64, 4.42, 21.45], [2.44, 2.85, 21.78], [2.39, 5.99, 21.75], [0.78, 2.45, 21.95], [0.73, 6.41, 21.95], [3.14, 6.38, 23.27], [3.24, 2.45, 23.27], [4.8, 6.02, 23.45], [0.03, 2.87, 23.45], [0.24, 4.46, 23.65], [2.18, 0.03, 23.48], [2.31, 7.49, 24.28], [2.41, 1.4, 24.38], [0.68, 6.87, 24.78], [0.88, 2.17, 24.81], [4.35, 1.47, 36.38], [0.72, 8.12, 36.38], [1.93, 1.47, 36.38], [3.14, 8.12, 36.38], [1.93, 8.86, 34.37], [0.72, 2.21, 34.37], [4.35, 8.86, 34.37], [3.14, 2.21, 34.37], [1.93, 2.95, 32.36], [3.14, 0.73, 32.36], [4.35, 2.95, 32.36], [0.72, 0.73, 32.36], [4.35, 1.47, 30.35], [0.72, 8.12, 30.35], [1.93, 1.47, 30.35], [3.14, 8.12, 30.35], [1.93, 8.86, 28.34], [0.72, 2.21, 28.34], [4.35, 8.86, 28.34], [3.14, 2.21, 28.34], [1.93, 2.95, 26.33], [3.14, 0.73, 26.33], [1.93, 7.38, 26.33], [0.72, 0.73, 26.33], [1.93, 5.9, 36.38], [3.14, 3.69, 36.38], [4.35, 5.9, 36.38], [0.72, 3.69, 36.38], [4.35, 4.43, 34.37], [3.14, 6.64, 34.37], [1.93, 4.43, 34.37], [0.72, 6.64, 34.37], [4.35, 7.38, 32.36], [0.72, 5.17, 32.36], [1.93, 7.38, 32.36], [3.14, 5.17, 32.36], [1.93, 5.9, 30.35], [3.14, 3.69, 30.35], [4.35, 5.9, 30.35], [0.72, 3.69, 30.35], [4.35, 4.43, 28.34], [3.14, 6.64, 28.34], [1.93, 4.43, 28.34], [0.72, 6.64, 28.34], [4.35, 7.38, 26.33], [0.72, 5.17, 26.33], [4.35, 2.95, 26.33], [3.14, 5.17, 26.33]], "relaxed_positions_A": [[3.15, 6.3, 6.83], [3.15, 2.57, 6.83], [4.65, 5.89, 7.19], [4.65, 2.98, 7.19], [0.42, 4.44, 6.82], [2.53, 0.0, 7.72], [2.44, 7.27, 7.99], [2.44, 1.61, 8.0], [0.77, 6.82, 8.21], [0.77, 2.06, 8.21], [3.17, 1.9, 9.58], [3.17, 6.98, 9.58], [4.85, 1.57, 9.71], [4.85, 7.3, 9.71], [0.31, 8.87, 9.95], [2.67, 4.44, 10.45], [2.43, 2.86, 10.79], [2.43, 6.02, 10.79], [0.75, 2.5, 10.95], [0.75, 6.38, 10.95], [3.17, 6.37, 12.31], [3.17, 2.51, 12.31], [4.85, 6.0, 12.46], [4.85, 2.87, 12.46], [0.25, 4.44, 12.8], [2.68, 0.0, 13.2], [2.42, 7.31, 13.54], [2.42, 1.57, 13.54], [0.75, 6.94, 13.69], [0.75, 1.93, 13.69], [3.17, 1.93, 15.06], [3.17, 6.94, 15.06], [4.85, 1.57, 15.2], [4.85, 7.31, 15.2], [0.25, 0.0, 15.54], [2.68, 4.44, 15.95], [2.42, 2.87, 16.29], [2.42, 6.0, 16.29], [0.75, 2.51, 16.43], [0.75, 6.37, 16.43], [3.17, 6.37, 17.8], [3.17, 2.51, 17.8], [4.85, 6.0, 17.95], [4.85, 2.87, 17.95], [0.25, 4.44, 18.29], [2.68, 0.0, 18.69], [2.42, 7.31, 19.03], [2.42, 1.57, 19.03], [0.75, 6.94, 19.18], [0.75, 1.93, 19.18], [3.18, 1.93, 20.54], [3.17, 6.92, 20.54], [0.0, 1.56, 20.69], [4.84, 7.31, 20.68], [0.23, 8.87, 21.01], [2.65, 4.42, 21.45], [2.43, 2.84, 21.78], [2.4, 5.99, 21.76], [0.77, 2.45, 21.94], [0.74, 6.39, 21.93], [3.15, 6.36, 23.28], [3.2, 2.45, 23.28], [4.81, 6.0, 23.42], [0.01, 2.84, 23.44], [0.23, 4.43, 23.66], [2.17, 0.0, 23.51], [2.3, 7.45, 24.31], [2.38, 1.39, 24.39], [0.71, 6.81, 24.74], [0.82, 2.13, 24.79], [4.36, 1.4, 36.41], [0.72, 8.06, 36.41], [1.93, 1.4, 36.41], [3.14, 8.06, 36.41], [1.93, 8.8, 34.4], [0.72, 2.14, 34.4], [4.36, 8.8, 34.4], [3.14, 2.14, 34.4], [1.93, 2.88, 32.39], [3.14, 0.66, 32.39], [4.36, 2.88, 32.39], [0.72, 0.66, 32.39], [4.35, 1.45, 30.37], [0.72, 8.1, 30.38], [1.94, 1.45, 30.37], [3.15, 8.11, 30.38], [1.93, 8.89, 28.37], [0.72, 2.22, 28.39], [4.37, 8.87, 28.36], [3.14, 2.25, 28.36], [1.93, 3.07, 26.36], [3.13, 0.79, 26.4], [2.0, 7.41, 26.47], [0.67, 0.81, 26.36], [1.93, 5.84, 36.41], [3.14, 3.62, 36.41], [4.36, 5.84, 36.41], [0.72, 3.62, 36.41], [4.36, 4.36, 34.4], [3.14, 6.58, 34.4], [1.93, 4.36, 34.4], [0.72, 6.58, 34.4], [4.36, 7.32, 32.39], [0.72, 5.1, 32.39], [1.93, 7.32, 32.39], [3.14, 5.1, 32.39], [1.93, 5.89, 30.38], [3.14, 3.67, 30.37], [4.36, 5.88, 30.38], [0.72, 3.67, 30.37], [4.37, 4.43, 28.3], [3.17, 6.66, 28.4], [1.92, 4.45, 28.35], [0.71, 6.67, 28.38], [4.38, 7.49, 26.26], [0.76, 5.28, 26.33], [4.35, 2.94, 26.33], [3.17, 5.21, 26.41]], "largest_force_eV_per_A": 0.064}, "run_times": ["structure search with the learned potential PET-MAD and D3 (118 atoms): 447 s on 16 vCPUs (AMD EPYC).", "r²SCAN+rVV10 potentials and edges of a bulk crystal in our DFT code (10 atoms): 12 s on 16 vCPUs (AMD EPYC).", "HSE06 band edges of a bulk crystal in our DFT code (10 atoms): 7 s on 16 vCPUs (AMD EPYC).", "r²SCAN+rVV10 relaxation of a slab in our DFT code, 5 runs (48 to 118 atoms): 58 to 1,164 s each on 16 vCPUs (AMD EPYC).", "r²SCAN+rVV10 single point of a slab in our DFT code, 2 runs (118 atoms): 405 to 471 s each on 60 vCPUs (AMD EPYC, Intel Xeon).", "r²SCAN+rVV10 single point of a slab in our DFT code, 3 runs (48 to 70 atoms): 37 to 142 s each on 16 vCPUs (AMD EPYC)."]}